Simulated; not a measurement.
{"series": "Adsorption of the hydrogen halides on diamond(100)-(2×1), with one H on each dimer atom, beyond DFT", "what_changes": "the halogen", "about": "These values are gathered from the members' own records, and the series may have further members that aren't given here. A pair of members is compared in the methods that have both. The methods disagree on it if two put it in opposite orders, each by more than any stated margin, and it's otherwise too close to tell if one is within that margin. Signs are counted likewise. A percentage is null where the mean size is within the margin. Agreement between methods doesn't show that they're right.", "quantities": [{"quantity": "adsorption energy, in eV", "methods_and_checks": ["Plane-wave PAW DFT, with one adsorbate in a periodic slab's cell. A learned potential proposed the poses, r²SCAN+rVV10 relaxed the best, and the other functionals took its lowest structure, which they relaxed again on metals and left as it was elsewhere, so another form may be lower in them. Each value is for the lowest structure found in which the adsorbate stays whole, counted from the clean slab and the free adsorbate, and is negative for binding. A member that reacted in every start, or in effect in its lowest structure, is missing. Reactions weren't searched for and no barrier was calculated, so a member with no remark on a lower product may be only metastable too. Members can also differ in their cell, as each one's coverage shows, and unlike surfaces in their slab's thickness and in how fully they're ended. The methods beyond DFT are single points on r²SCAN+rVV10's structures. The RPA takes the whole slab and PBEsol's orbitals, and rSE adds renormalised single excitations. A CCSD(T)-corrected value is RPA+rSE's on the slab, or failing that r²SCAN+rVV10's, plus CCSD(T)'s difference from it on a capped cluster."], "members": [{"member": "HF", "note": "1.0 per nm²; no bond to the surface; in r²SCAN+rVV10 its class is unchecked against measurements; in CCSD(T) its class is unchecked against measurements", "CCSD(T)-corrected": -0.07, "RPA+rSE": -0.11, "RPA": -0.03, "r²SCAN+rVV10": -0.14, "rev-vdW-DF2": -0.09, "RPBE-D3": -0.12, "HSE06-D3": -0.11, "ωB97M-V": -0.11}, {"member": "HCl", "note": "1.0 per nm²; no bond to the surface; in r²SCAN+rVV10 its class is unchecked against measurements; in CCSD(T) its class is unchecked against measurements", "CCSD(T)-corrected": -0.14, "RPA+rSE": -0.15, "RPA": -0.1, "r²SCAN+rVV10": -0.17, "rev-vdW-DF2": -0.14, "RPBE-D3": -0.18, "HSE06-D3": -0.17, "ωB97M-V": -0.17}], "agreement": {"margin": 0.05, "all methods": {"on_each_member's_sign": {"agree": 1, "disagree": 0, "too_close_to_tell": 1}, "on_each_pair's_order": {"agree": 0, "disagree": 0, "too_close_to_tell": 1}}, "RPA+rSE against CCSD(T)-corrected": {"on_each_member's_sign": {"agree": 2, "disagree": 0}, "on_each_pair's_order": {"agree": 0, "disagree": 0, "too_close_to_tell": 1}, "mean_difference": -0.025, "mean_absolute_difference_as_percent_of_the_mean_size": 23.8, "mean_absolute_difference_in_changes_between_members_as_percent_of_their_mean_size": 42.9}, "RPA against CCSD(T)-corrected": {"on_each_member's_sign": {"agree": 1, "disagree": 0, "too_close_to_tell": 1}, "on_each_pair's_order": {"agree": 1, "disagree": 0}, "mean_difference": 0.04, "mean_absolute_difference_as_percent_of_the_mean_size": 38.1, "mean_absolute_difference_in_changes_between_members_as_percent_of_their_mean_size": 0.0}, "r²SCAN+rVV10 against CCSD(T)-corrected": {"on_each_member's_sign": {"agree": 2, "disagree": 0}, "on_each_pair's_order": {"agree": 0, "disagree": 0, "too_close_to_tell": 1}, "mean_difference": -0.05, "mean_absolute_difference_as_percent_of_the_mean_size": 47.6, "mean_absolute_difference_in_changes_between_members_as_percent_of_their_mean_size": 57.1}, "rev-vdW-DF2 against CCSD(T)-corrected": {"on_each_member's_sign": {"agree": 2, "disagree": 0}, "on_each_pair's_order": {"agree": 0, "disagree": 0, "too_close_to_tell": 1}, "mean_difference": -0.01, "mean_absolute_difference_as_percent_of_the_mean_size": 9.5, "mean_absolute_difference_in_changes_between_members_as_percent_of_their_mean_size": 28.6}, "RPBE-D3 against CCSD(T)-corrected": {"on_each_member's_sign": {"agree": 2, "disagree": 0}, "on_each_pair's_order": {"agree": 1, "disagree": 0}, "mean_difference": -0.045, "mean_absolute_difference_as_percent_of_the_mean_size": 42.9, "mean_absolute_difference_in_changes_between_members_as_percent_of_their_mean_size": 14.3}, "HSE06-D3 against CCSD(T)-corrected": {"on_each_member's_sign": {"agree": 2, "disagree": 0}, "on_each_pair's_order": {"agree": 1, "disagree": 0}, "mean_difference": -0.035, "mean_absolute_difference_as_percent_of_the_mean_size": 33.3, "mean_absolute_difference_in_changes_between_members_as_percent_of_their_mean_size": 14.3}, "ωB97M-V against CCSD(T)-corrected": {"on_each_member's_sign": {"agree": 2, "disagree": 0}, "on_each_pair's_order": {"agree": 1, "disagree": 0}, "mean_difference": -0.035, "mean_absolute_difference_as_percent_of_the_mean_size": 33.3, "mean_absolute_difference_in_changes_between_members_as_percent_of_their_mean_size": 14.3}}}]}